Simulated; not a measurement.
{"formula": "Ta2V3Ir", "space_group": "P6_3/mmc", "property": "plasma frequency and Fermi velocity", "method": {"name": "r²SCAN", "program": "The DFT code and BoltzTraP2 26.3.1", "known_error": "In our tests on 28 metals, its plasma frequencies missed the measured ones by 13% in the median and were mostly too high, most of all in the magnets Fe and FeSn, at 1.7 and 2.6 times the measured."}, "notes": ["BoltzTraP2 interpolated the bands from 1596 irreducible k-points. The sums over the Fermi surface are at 300 K, without spin–orbit coupling. The plasma frequency is Drude's, unscreened. All electrons are taken to have one mean free path λ, which isn't calculated. Correlations that make electrons heavier are left out."], "structure": {"cell": {"a": 4.989, "c": 8.375}, "sites": [["Ta", "4f", "1/3", "2/3", 0.0572], ["V", "6h", 0.828, 0.656, 0.25], ["Ir", "2a", 0, 0, 0]], "relaxed_in": "r²SCAN", "starting_structure": "a guess, made by putting other elements into another crystal's structure, and relaxing or resizing it with learned potentials"}, "values": {"plasma_frequency_eV": 3.15, "rms_fermi_velocity_1e5_m_per_s": 2.65, "resistivity_times_mean_free_path_1e-16_ohm_m2": 14.4, "lowest_plasma_frequency_eV": 2.51, "highest_plasma_frequency_eV": 4.15, "resistivity_times_mean_free_path_along_best_axis_1e-16_ohm_m2": 8.66, "resistivity_times_mean_free_path_along_worst_axis_1e-16_ohm_m2": 21.7}, "ground_state": {"method": "r²SCAN", "program": "dft", "energy_above_hull_meV_per_atom": 0, "magnetic_order": "none"}, "notes_on_the_results": {"notes": ["The plasma frequency is 2.51 eV in the ab plane and 4.15 along c, with a root mean square of 3.15. On their own k-mesh, these sums have 0.82 states per eV and atom at the Fermi level.", "The resistivity times λ is 21.7 × 10⁻¹⁶ Ω m² in the ab plane and 8.66 along c, with a harmonic mean of 14.4."]}, "run_times": {"this_property": ["r²SCAN single point with band energies (12 atoms, 320 k-points, bands at 56 k-points): 18 s on 4 vCPUs (AMD EPYC).", "r²SCAN single point with band energies, 9 runs (12 atoms, 320 k-points): from 8 s (bands at 105 k-points) to 37 s (bands at 320 k-points) on 16 vCPUs (AMD EPYC), summing to 3.2 min.", "BoltzTraP2, band interpolation and Boltzmann transport, 5 runs (12 atoms, 8 bands): from 4 s (56 irreducible k-points) to 29 s (1,596 irreducible k-points) on 4 vCPUs, summing to 51 s.", "Together these used 56 vCPU-minutes."]}}